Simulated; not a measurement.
{"material": "P6₃mc CdS(11-20) on C2/c Nb₂O₅(111)", "family": "junctions of semiconductors and insulators", "design": {"substrate": "Nb2O5", "film": "CdS", "fit": 1}, "method": "One abrupt interface between two stoichiometric slabs in vacuum, at 0 K, with the film strained to the substrate. Indices are on the axes of each space group's standard setting. Each crystal was relaxed beforehand in r²SCAN+rVV10 in VASP. The learned potential PET-MAD ranked its faces and endings, and with D3 chose the arrangement, and but for magnetic metals and some other magnets set the film's thinning and inner displacements and each slab's far face, which DFT holds as they are. r²SCAN+rVV10 in our DFT code (PAW, 480 eV, dipole correction) relaxed up to 6 Å on each side of the interface, and the same atoms of each slab alone, for up to three pairs of endings. The values are those of the pair with the highest work of separation less the cost of its two cuts, which is the potential's less what the bare slabs gain in DFT. Band edges are those of the unstrained bulk crystals in HSE06, plus any spin–orbit shift from r²SCAN in VASP, lined up by the atoms' potentials in each slab's middle, and followed to the interface along any field there.", "check_against_measurements": {"summary": "The valence offsets were compared with published measurements on 103 pairs, whatever face was measured, and the conduction offsets on 40, many of them derived from measured gaps. They were 0.91 and 0.93 eV off (root mean square). Half of the valence offsets were within 0.38 eV, but 19 missed by over 1 eV, and the worst by 3.9 eV. Sorted afterwards, those with a face that is said to be made neutral by a partly filled plane, or with a warning of a field, did no better than predicting no change, and those with a gap of over 6 eV were about 1.2 eV off. The work and the dipole are unchecked. About a fifth of the library was added after this comparison: most of its magnets, ordered alloys and semimetals, every crystal of over 24 atoms, and those with Pr, Nd or a noble gas.", "properties": {"valence offset": {"bar": "missed, with a mean error in a change of 0.92 eV, against a bar of 0.35 and 1.76 for predicting no change", "least_change_taken_as_resolved": "0.95 eV"}, "conduction offset": {"bar": "missed, with a mean error in a change of 0.70 eV, against a bar of 0.35 and 1.42 for predicting no change", "least_change_taken_as_resolved": "0.95 eV"}}}, "known_limit": "Our DFT code often warns that a k-mesh, which is shifted off Γ, lacks the crystal's symmetry. For 107 bulk crystals with that warning, the HSE06 gaps were within 0.1 eV of VASP's. Its effect on the slabs is untested.", "warnings": ["Nothing tests how far the two crystals would react in time, or whether this interface could be grown. Other faces, endings or oxygen contents can give very different values."], "substrate": {"formula": "Nb2O5", "space_group": "C2/c", "lattice_lengths_A": [12.77, 4.868, 5.545], "face": "(111)", "cells_in_the_ending": 1, "outer_planes_before_relaxing": "O₂, O₂ at 0.7 Å, Nb₂ at 0.9 Å, O₂ at 1.3 Å", "on_the_relaxed_bare_face": "each element's outermost atom lies at a depth of 0.0 Å for O and 0.8 Å for Nb", "hse06_gap_eV": 4.11, "r2scan_rvv10_gap_without_spin_orbit_coupling_eV": 3.09, "spin_orbit_coupling_included": true, "bare_ionisation_energy_eV": 8.3, "bare_electron_affinity_eV": 4.19}, "film": {"formula": "CdS", "space_group": "P6_3mc", "lattice_lengths_A": [4.149, 4.149, 6.761], "face": "(11-20)", "cells_in_the_ending": 1, "outer_planes_before_relaxing": "Cd₂S₂, Cd₂S₂ at 2.1 Å", "on_the_relaxed_bare_face": "each element's outermost atom lies at a depth of 0.0 Å for S and 0.6 Å for Cd", "note": "The lattice lengths are the unstrained crystal's, and the bare levels the strained film's.", "hse06_gap_eV": 2.19, "r2scan_rvv10_gap_without_spin_orbit_coupling_eV": 1.59, "spin_orbit_coupling_included": true, "bare_ionisation_energy_eV": 6.71, "bare_electron_affinity_eV": 4.52}, "fit": "1 cell of CdS(11-20) on 1 of Nb₂O₅(111), with [0001] along [1-10], in 50.3 Å² and 120 atoms; the film is strained by +4.6% and −1.0% in the plane and −2.1% along its normal", "values": {"valence_offset_eV": 1.34, "conduction_offset_eV": -0.57, "work_of_separation_J_per_m2": 0.57, "shortest_distance_across_A": 2.23, "interface_dipole_eV": -0.24, "alignment": "straddling (type I), with the lower conduction edge in CdS and the higher valence edge in CdS"}, "standard_errors": {}, "definitions": {"valence_offset_eV": "The film's valence edge less the substrate's.", "conduction_offset_eV": "The film's conduction edge less the substrate's.", "work_of_separation_J_per_m2": "The energy to part the interface into two relaxed slabs, with the film still strained.", "shortest_distance_across_A": "The shortest distance between an atom of the substrate and one of the film.", "interface_dipole_eV": "How far joining raises the film's levels against the substrate's, from where a common vacuum level puts them."}, "search": ["the learned potential PET-MAD, with D3's dispersion, relaxed 32 placings, and has a work of separation of 0.57 J/m² for this one", "Nb₂O₅ ends, before relaxing and in one cell of its face, in O₂, O₂ at 0.7 Å, Nb₂ at 0.9 Å, O₂ at 1.3 Å", "CdS ends, before relaxing and in one cell of its face, in Cd₂S₂, Cd₂S₂ at 2.1 Å"], "other_endings": [], "bonding": "shortest distance across 2.23 Å (Cd–O, the film's atom first); contacts within 1.17 times their covalent radii and 0.7 Å of both atoms' shortest: Cd–O 2.0 per nm² at 2.23 Å, S–Nb 2.0 per nm² at 2.62 Å", "structure": {"cell_A": [[6.833, 0.0, 0.0], [-0.388, 7.368, 0.0], [0.0, 0.0, 51.2]], "symbols": "O O O O Nb Nb O O Nb Nb O O O O O O O O Nb Nb O O Nb Nb O O O O O O O O Nb Nb O O Nb Nb O O O O O O O O Nb Nb O O Nb Nb O O O O O O O O Nb Nb O O Nb Nb O O O O O O O O Nb Nb O O Nb Nb O O O O Cd Cd S S Cd Cd S S Cd Cd S S Cd Cd S S Cd Cd S S Cd Cd S S Cd Cd S S Cd Cd S S Cd Cd S S", "substrate_atoms": 84, "positions_from_the_learned_potential_A": [[-0.25, 6.37, 6.89], [2.69, 7.03, 7.03], [1.67, 4.18, 7.46], [4.66, 4.44, 7.64], [-0.2, 4.58, 7.7], [6.73, 0.65, 7.88], [6.51, 2.4, 7.33], [3.4, 2.09, 8.32], [3.18, 3.86, 8.62], [3.29, 0.1, 8.67], [5.26, 0.16, 8.83], [1.31, 0.68, 9.07], [-0.06, 5.03, 9.39], [2.54, 5.73, 9.57], [1.75, 3.26, 10.22], [4.32, 3.9, 10.36], [3.35, 1.0, 10.85], [6.3, 1.6, 11.09], [1.4, 1.61, 11.14], [1.27, 5.21, 11.14], [0.85, 6.93, 11.45], [4.81, 6.37, 11.66], [4.86, 0.74, 12.02], [4.72, 4.37, 12.06], [-0.21, 4.36, 12.03], [2.69, 5.0, 12.39], [1.72, 2.1, 12.82], [4.29, 2.68, 12.95], [3.5, 0.21, 13.57], [6.07, 0.79, 13.7], [4.71, 5.26, 14.12], [0.79, 5.88, 14.41], [2.71, 5.88, 14.42], [2.93, 2.14, 14.48], [2.59, 3.87, 14.85], [6.55, 3.27, 14.97], [6.21, 5.0, 15.34], [6.43, 1.26, 15.4], [1.51, 1.26, 15.41], [4.43, 1.88, 15.7], [3.07, 6.35, 16.13], [5.63, 6.93, 16.25], [4.85, 4.45, 16.87], [0.58, 5.03, 17.0], [6.44, 2.13, 17.43], [2.53, 2.76, 17.72], [4.44, 2.75, 17.73], [4.28, 6.38, 17.79], [4.33, 0.75, 18.15], [1.45, 0.14, 18.28], [1.11, 1.87, 18.65], [0.94, 5.5, 18.7], [2.86, 5.5, 18.71], [5.77, 6.12, 19.0], [4.8, 3.22, 19.43], [0.54, 3.8, 19.56], [6.58, 1.33, 20.18], [2.32, 1.91, 20.31], [0.96, 6.38, 20.73], [3.86, 7.0, 21.01], [5.77, 7.0, 21.04], [6.01, 3.26, 21.11], [5.68, 4.99, 21.48], [2.79, 4.41, 21.65], [2.43, 6.15, 21.94], [2.64, 2.4, 21.99], [4.58, 2.41, 22.05], [0.68, 3.02, 22.33], [6.56, 0.12, 22.72], [2.29, 0.72, 22.87], [1.12, 5.58, 23.55], [3.74, 6.29, 23.54], [2.74, 3.29, 24.19], [5.6, 3.86, 24.48], [0.72, 3.89, 24.47], [0.89, 0.15, 24.45], [0.6, 1.92, 24.79], [4.49, 1.48, 25.63], [4.12, 3.32, 25.43], [3.9, 6.82, 25.23], [5.88, 6.79, 25.33], [2.02, 7.21, 25.54], [0.97, 4.25, 26.19], [3.85, 5.18, 26.14], [1.52, 2.81, 43.68], [4.99, 1.18, 43.69], [3.84, 3.26, 44.31], [0.48, 0.67, 44.29], [0.97, 6.87, 42.25], [4.55, 4.49, 42.24], [3.55, 6.85, 42.16], [0.3, 4.4, 42.16], [1.19, 3.19, 40.09], [4.72, 0.78, 40.1], [3.76, 3.15, 40.17], [0.46, 0.74, 40.16], [0.96, 6.88, 38.12], [4.51, 4.45, 38.12], [3.52, 6.82, 38.12], [0.24, 4.44, 38.12], [1.16, 3.2, 36.09], [4.7, 0.76, 36.09], [3.72, 3.13, 36.09], [0.43, 0.75, 36.09], [0.96, 6.88, 34.05], [4.51, 4.45, 34.06], [3.52, 6.82, 34.06], [0.24, 4.44, 34.06], [1.19, 3.23, 32.01], [4.73, 0.8, 32.08], [3.75, 3.16, 31.99], [0.45, 0.79, 32.06], [0.97, 6.99, 29.96], [4.58, 4.52, 29.95], [3.53, 6.81, 30.08], [0.28, 4.53, 30.02], [1.2, 3.17, 28.11], [5.01, 1.0, 28.49], [3.78, 3.08, 28.03], [0.52, 0.8, 27.98]], "relaxed_positions_A": [[-0.25, 6.37, 6.89], [2.69, 7.03, 7.03], [1.67, 4.18, 7.46], [4.66, 4.44, 7.64], [-0.2, 4.58, 7.7], [6.73, 0.65, 7.88], [6.51, 2.4, 7.33], [3.4, 2.09, 8.32], [3.18, 3.86, 8.62], [3.29, 0.1, 8.67], [5.26, 0.16, 8.83], [1.31, 0.68, 9.07], [-0.06, 5.03, 9.39], [2.54, 5.73, 9.57], [1.75, 3.26, 10.22], [4.32, 3.9, 10.36], [3.35, 1.0, 10.85], [6.3, 1.6, 11.09], [1.4, 1.61, 11.14], [1.27, 5.21, 11.14], [0.85, 6.93, 11.45], [4.81, 6.37, 11.66], [4.86, 0.74, 12.02], [4.72, 4.37, 12.06], [-0.21, 4.36, 12.03], [2.69, 5.0, 12.39], [1.72, 2.1, 12.82], [4.29, 2.68, 12.95], [3.5, 0.21, 13.57], [6.07, 0.79, 13.7], [4.71, 5.26, 14.12], [0.79, 5.88, 14.41], [2.71, 5.88, 14.42], [2.93, 2.14, 14.48], [2.59, 3.87, 14.85], [6.55, 3.27, 14.97], [6.21, 5.0, 15.34], [6.43, 1.26, 15.4], [1.51, 1.26, 15.41], [4.43, 1.88, 15.7], [3.07, 6.35, 16.13], [5.63, 6.93, 16.25], [4.85, 4.45, 16.87], [0.58, 5.03, 17.0], [6.44, 2.13, 17.43], [2.53, 2.76, 17.72], [4.44, 2.75, 17.73], [4.28, 6.38, 17.79], [4.33, 0.75, 18.15], [1.45, 0.14, 18.28], [1.11, 1.87, 18.65], [0.94, 5.5, 18.7], [2.86, 5.5, 18.71], [5.77, 6.12, 19.0], [4.8, 3.22, 19.43], [0.54, 3.8, 19.56], [6.58, 1.33, 20.18], [2.32, 1.91, 20.31], [0.96, 6.38, 20.73], [3.86, 7.0, 21.0], [5.77, 7.0, 21.04], [6.02, 3.25, 21.11], [5.67, 4.99, 21.47], [2.8, 4.41, 21.63], [2.43, 6.14, 21.95], [2.66, 2.39, 22.0], [4.59, 2.4, 22.05], [0.68, 3.01, 22.33], [6.56, 0.11, 22.73], [2.28, 0.71, 22.86], [1.13, 5.57, 23.54], [3.75, 6.29, 23.53], [2.75, 3.28, 24.14], [5.61, 3.85, 24.47], [0.72, 3.88, 24.46], [0.9, 0.14, 24.45], [0.61, 1.91, 24.78], [4.5, 1.47, 25.6], [4.11, 3.31, 25.41], [3.91, 6.81, 25.23], [5.9, 6.76, 25.33], [2.03, 7.19, 25.54], [1.01, 4.25, 26.17], [3.85, 5.16, 26.12], [1.52, 2.8, 43.68], [4.99, 1.17, 43.69], [3.84, 3.25, 44.31], [0.48, 0.66, 44.29], [0.97, 6.86, 42.24], [4.55, 4.48, 42.24], [3.55, 6.84, 42.15], [0.3, 4.4, 42.15], [1.19, 3.18, 40.09], [4.73, 0.78, 40.1], [3.76, 3.15, 40.17], [0.46, 0.74, 40.16], [0.97, 6.88, 38.11], [4.51, 4.44, 38.12], [3.52, 6.81, 38.12], [0.24, 4.43, 38.11], [1.16, 3.19, 36.08], [4.71, 0.76, 36.08], [3.72, 3.13, 36.08], [0.43, 0.75, 36.08], [0.97, 6.88, 34.05], [4.51, 4.44, 34.05], [3.52, 6.81, 34.05], [0.24, 4.43, 34.05], [1.19, 3.23, 32.02], [4.73, 0.79, 32.08], [3.75, 3.16, 31.98], [0.44, 0.79, 32.06], [0.97, 6.99, 29.96], [4.58, 4.51, 29.95], [3.52, 6.8, 30.06], [0.28, 4.53, 30.02], [1.21, 3.18, 28.11], [5.01, 1.0, 28.48], [3.78, 3.07, 28.0], [0.52, 0.8, 27.96]], "largest_force_eV_per_A": 0.071}, "run_times": ["structure search with the learned potential PET-MAD and D3 (120 atoms): 281 s on 16 vCPUs (AMD EPYC).", "r²SCAN+rVV10 potentials and edges of a bulk crystal in our DFT code, 2 runs (4 to 14 atoms): 5 to 8 s each on 16 vCPUs (Intel Xeon).", "HSE06 band edges of a bulk crystal in our DFT code, 2 runs (4 to 14 atoms): 19 to 23 s each on 16 vCPUs (Intel Xeon).", "r²SCAN+rVV10 relaxation of a slab in our DFT code, 3 runs (36 to 120 atoms): 26 to 266 s each on 16 vCPUs (AMD EPYC).", "r²SCAN+rVV10 single point of a slab in our DFT code, 3 runs (36 to 120 atoms): 37 to 135 s each on 16 vCPUs (AMD EPYC)."]}